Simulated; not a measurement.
{"formula": "Y4MnOSe6", "space_group": "P6_3mc", "property": "Bader charges", "method": {"name": "r²SCAN, with Bader's analysis of the density", "program": "our DFT code", "known_error": "In our tests on over 100 crystals, our DFT code's and VASP's mean charges of an element differed by 0.01 e in the median, and by about 0.3 e at most, in perchlorates, where our DFT code's match a calculation with all the electrons."}, "notes": ["A Bader charge is not an oxidation state: in a salt it's usually smaller, and in an alloy it also counts how the atoms share the space.", "Our own script averages the atoms' charges, and gives any maximum of the density on a bond between two like atoms of a non-metal or metalloid to those atoms.", "The remaining notes are on the crystal's structure and ground state.", "r²SCAN can choose the wrong magnetic order, or give one to a crystal that really has none."], "caution": "The crystal's structure or ground state is in some doubt; see the notes after the results.", "structure": {"cell": {"a": 9.405, "c": 6.833}, "sites": [["Y", "2b", "1/3", "2/3", 0], ["Y", "6c", 0.2026, 0.7974, 0.4498], ["Mn", "2a", 0, 0, 0.2888], ["O", "2b", "1/3", "2/3", 0.3309], ["Se", "6c", 0.1291, 0.8709, 0.0579], ["Se", "6c", 0.4664, 0.5336, 0.7351]], "relaxed_in": "r²SCAN", "starting_structure": "a guess, made by putting other elements into another crystal's structure, and relaxing or resizing it with learned potentials"}, "values": {"mean_charges_e": {"Y": 2.02, "Mn": 1.12, "O": -1.46, "Se": -1.29}, "mean_basin_volumes_Å3": {"Y": 14.7, "Mn": 12.2, "O": 13.8, "Se": 29.5}}, "ground_state": {"method": "r²SCAN", "program": "our DFT code", "energy_above_hull_meV_per_atom": 62, "magnetic_order": "antiferromagnetic"}, "notes_on_the_results": {"notes": ["The remaining notes are on the crystal's structure and ground state.", "Without a U, the gap in r²SCAN of a compound with moments on an open d shell can be several times too narrow."]}, "run_times": {"this_property": ["Our DFT code, r²SCAN single point with Bader charges (48 atoms, 40 k-points, spin-polarised): 3.2 min on 16 vCPUs (AMD EPYC)."]}}